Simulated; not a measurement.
{"formula": "Rh3S8", "space_group": "P2_1/c", "property": "orbital make-up of the electronic states", "method": {"name": "r²SCAN, with Löwdin's projections of the states", "program": "our DFT code", "known_error": "In our tests on 61 crystals, our DFT code and VASP agreed within 0.05 eV on a centre and 1 point on a share nine times in ten, but another choice of orbitals often changes a share by 10 to 60% of itself, and typically moves a centre by 0.1 eV, or by 0.3 for an early metal's d and 0.7 for a metal's p."}, "notes": ["Our DFT code projects the states on free atoms' orbitals, made orthogonal by Löwdin's method, and our own script averages over energy, so counts and shares are approximate.", "A shell's centre is the mean energy of the middle 80% of its filled states, over all its element's atoms, and its marks are the means around their 10% and 90% points. Its count includes its share of the bonds, so a formally empty shell has one too.", "Energies are from the Fermi level, and states are counted down to −12 eV, or −17 for S 3p. A shell may have gaps between its marks, so its centre is a mean and needn't be a level. Weight in a distant band can pull a mark far out, and the centre too.", "Densities of states are of both spins, and are converged to about 5%, except beside narrow peaks and in dips. Those at the Fermi level are averaged over about 0.1 eV, so beside a steep edge they take in its tail.", "The rest of the states lies in shells that aren't named, such as most elements' outer s, or in no orbital, as between the atoms. Most metals' empty p shells aren't projected on, so their neighbours' counts and shares take in part of that weight."], "structure": {"cell": {"a": 5.681, "b": 5.684, "c": 12.677, "beta": 115.95}, "sites": [["Rh", "2a", 0, 0, 0], ["Rh", "4e", 0.2439, 0.0121, 0.7491], ["S", "4e", 0.1569, 0.1085, 0.5521], ["S", "4e", 0.1935, 0.1001, 0.303], ["S", "4e", 0.302, 0.6106, 0.6958], ["S", "4e", 0.3397, 0.6, 0.4453]], "relaxed_in": "r²SCAN", "starting_structure": "a guess, made by putting other elements into another crystal's structure, and relaxing or resizing it with learned potentials"}, "values": {"filled_shells": {"Rh 4d": {"electrons_per_atom": 7.9, "centre_eV": -3.83, "lower_mark_eV": -6.8, "upper_mark_eV": -2.1}, "S 3p": {"electrons_per_atom": 4.2, "centre_eV": -5.29, "lower_mark_eV": -8.4, "upper_mark_eV": -2.1}}, "states_at_the_fermi_level_per_eV_per_atom": 0.36, "mean_states_per_eV_per_atom_in_ranges_from_the_fermi_level": {"−1.5 to 0 eV": 0.17, "−0.3 to 0 eV": 0.3, "0 to 0.3 eV": 0.46, "0 to 1.5 eV": 0.57}, "shares_at_the_fermi_level_percent": {"Rh 4d": 53, "S 3p": 35, "the rest": 13}, "states_at_the_fermi_level_per_eV_per_atom_of_its_element": {"Rh 4d": 0.7, "S 3p": 0.17}}, "ground_state": {"method": "r²SCAN", "program": "our DFT code", "energy_above_hull_meV_per_atom": 0, "magnetic_order": "none"}, "notes_on_the_results": {"notes": ["Within 1.5 eV of the Fermi level the density of states, per eV and atom and averaged over about 0.1 eV, is highest (0.89) at +0.75 eV. It stays above half of that from +0.43 to +1.33 eV. Unaveraged, it is under 0.002, as in a gap or a very light band, from about −0.77 to −0.32 eV.", "The remaining notes are on the crystal's structure and ground state.", "The ground state's Fermi level lies about 0.3 eV above a gap of about 0.5 eV, with 2 electrons between them for every 22 atoms."]}, "run_times": {"this_property": ["Our DFT code, r²SCAN single point with density of states (22 atoms, 108 k-points, 864-point k-mesh for the density of states): 45 s on 16 vCPUs (AMD EPYC)."]}}